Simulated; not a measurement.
{"formula": "La2IrGa10", "space_group": "I4/mmm", "property": "orbital make-up of the electronic states", "method": {"name": "r²SCAN, with Löwdin's projections of the states", "program": "our DFT code", "known_error": "In our tests on 61 crystals, our DFT code and VASP agreed within 0.05 eV on a centre and 1 point on a share nine times in ten, but another choice of orbitals often changes a share by 10 to 60% of itself, and typically moves a centre by 0.1 eV, or by 0.3 for an early metal's d and 0.7 for a metal's p."}, "notes": ["Our DFT code projects the states on free atoms' orbitals, made orthogonal by Löwdin's method, and our own script averages over energy, so counts and shares are approximate.", "A shell's centre is the mean energy of the middle 80% of its filled states, over all its element's atoms, and its marks are the means around their 10% and 90% points. Its count includes its share of the bonds, so a formally empty shell has one too.", "Energies are from the Fermi level, and states are counted down to −12 eV, or −17 for La 5d, Ga 4s and Ga 4p. A shell may have gaps between its marks, so its centre is a mean and needn't be a level. Weight in a distant band can pull a mark far out, and the centre too.", "Densities of states are of both spins, and are converged to about 5%, except beside narrow peaks and in dips. Those at the Fermi level are averaged over about 0.1 eV, so beside a steep edge they take in its tail.", "The rest of the states lies in shells that aren't named, such as most elements' outer s, or in no orbital, as between the atoms. Most metals' empty p shells aren't projected on, so their neighbours' counts and shares take in part of that weight.", "The d shell of La is wide enough to take in part of the neighbours' states, so its weight in the filled states and at the Fermi level can be too high.", "The f shell of La is empty in the free atom, so its count is mixed in from other states, and its weight in the filled states and at the Fermi level depends much on the projection.", "These states are calculated without spin–orbit coupling, which would split Ir 5d."], "values": {"filled_shells": {"La 5d": {"electrons_per_atom": 2.1, "centre_eV": -2.69, "lower_mark_eV": -7.5, "upper_mark_eV": -0.6}, "La 4f": {"electrons_per_atom": 0.2, "centre_eV": -1.33, "lower_mark_eV": -4.6, "upper_mark_eV": -0.2}, "Ir 5d": {"electrons_per_atom": 8.1, "centre_eV": -2.84, "lower_mark_eV": -5.1, "upper_mark_eV": -1.2}, "Ga 4s": {"electrons_per_atom": 1.0, "centre_eV": -6.79, "lower_mark_eV": -10.0, "upper_mark_eV": -2.5}, "Ga 4p": {"electrons_per_atom": 2.0, "centre_eV": -3.6, "lower_mark_eV": -8.4, "upper_mark_eV": -0.8}}, "states_at_the_fermi_level_per_eV_per_atom": 0.29, "mean_states_per_eV_per_atom_in_ranges_from_the_fermi_level": {"−1.5 to 0 eV": 0.4, "−0.3 to 0 eV": 0.32, "0 to 0.3 eV": 0.22, "0 to 1.5 eV": 0.38}, "shares_at_the_fermi_level_percent": {"Ga 4p": 57, "La 5d": 15, "Ga 4s": 12, "La 4f": 7, "Ir 5d": 6, "the rest": 4}, "states_at_the_fermi_level_per_eV_per_atom_of_its_element": {"La 5d": 0.28, "La 4f": 0.13, "Ir 5d": 0.23, "Ga 4s": 0.045, "Ga 4p": 0.22}}, "structure": {"cell": {"a": 4.366, "c": 26.579}, "sites": [["La", "4e", 0, 0, 0.1423], ["Ir", "2a", 0, 0, 0], ["Ga", "4d", 0, 0.5, 0.25], ["Ga", "4e", 0, 0, 0.3026], ["Ga", "4e", 0, 0, 0.3943], ["Ga", "8g", 0, 0.5, 0.0496]], "relaxed_in": "r²SCAN", "starting_structure": "a guess, made by putting other elements into another crystal's structure, and relaxing or resizing it with learned potentials"}, "ground_state": {"method": "r²SCAN", "program": "our DFT code", "energy_above_hull_meV_per_atom": 0, "magnetic_order": "none"}, "notes_on_the_results": {"notes": ["Within 1.5 eV of the Fermi level the density of states, per eV and atom and averaged over about 0.1 eV, is highest (0.93) at the upper end of that range. Within 1.5 eV of the Fermi level it is lowest (0.16) at +0.30 eV."]}, "run_times": {"this_property": ["Our DFT code, r²SCAN single point with density of states (13 atoms, 8×8×8 k-mesh, 15×15×15 k-mesh for the density of states): 58 s on 16 vCPUs (AMD EPYC)."]}}